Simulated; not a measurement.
{"property": "nucleation of a metal on a surface: a small cluster, flat against heaped", "metal": "Nb", "atoms": 4, "substrate": "monolayer MoS₂", "series": ["Nb clusters on monolayer MoS₂, by the number of atoms", "Clusters of 4 atoms on monolayer MoS₂, by the metal", "Clusters of 4 Nb atoms, by the substrate"], "slab": "It's one free-standing layer. Its cell has 48 atoms.", "method": "Plane-wave PAW DFT, with a dipole correction, a 2×2 k-mesh and 0.03 eV of Gaussian smearing, from which the energies are extrapolated to none. r²SCAN+rVV10 (cutoff 450 eV) chose the structures. PBEsol (420 eV) and rev-vdW-DF2 (420 eV) relaxed those again wherever they give a value, with no wider search. Each of these has its own lattice constant. HSE06+D3(BJ) (420 eV) gives single points on r²SCAN+rVV10's structures. In the DFT code each final energy had a search for lower electronic states with collinear spins, which doesn't try every magnetic order. There is no spin–orbit, zero-point or thermal term, and no vibrations were calculated. The free atom is in each method's lowest state, which needn't be the real atom's.", "search": "The learned potentials PET-MAD-S v1.6.0 and PET-OMat-S v1.0.0 (with D3) and a third one relaxed 450 random, grown and altered starts, and any that split or came within 4.3 Å of its periodic image was dropped. r²SCAN+rVV10 at 450 eV on a 1×1 k-mesh shifted off Γ began to relax 20 of their low structures, and went on with 7, of which 4 had the full settings. A potential also chose some of the relaxations' steps, but every structure here ends on DFT's own forces (at most 0.06 eV/Å, or 0.08 in the other relaxed methods).", "definitions": "A cluster is heaped if an atom sits on top of others, or stands over 1.2 Å above one and clearly further from the slab, so an upright one counts. Any other is called flat, and can be tilted, puckered or even three-dimensional. Either may be a saddle. One under which a bond of the slab has parted counts apart, as reacted. Reactions, alloying and defects weren't searched for. But for their difference, the energies are of the lower of flat and heaped, and a positive binding is a gain.", "known_errors": "This method missed our own marks against measurements. In r²SCAN+rVV10, dimers' binding on metals had a median error of 47% (0.09 eV; always guessing the measured median gives 34%), too strong in 6 of 14, with the right sign in 10 of 11 changes over 0.1 eV. Lone atoms' binding, nearly all on metals, had a median error of 26% (0.53 eV; always guessing the measured median gives 15%), too strong in 21 of 26, with the right sign in 48 of 62 changes over 0.1 eV. Whether the flat cluster of six is the lower gave the observed wetting in 50 of 59 pairs, and wrongly said 'wets' in 9 and 'does not wet' in 0, while guessing that metals alone are wetted gets 50. No nitride, silica or passivated face was among these. A search of twice the effort from another seed, on 25 random pairs of this sort, ended over 0.1 eV lower for 8 of 129 structures and as much higher for 1 (by at most 1.2 eV, or 11% of that one's binding against free atoms). It found 6 forms that the first hadn't, and missed 3. With a denser mesh (and a metal one layer thicker) or a wider sheet, the binding per atom of 12 clusters of four against free atoms moved by at most 0.09 eV (2%). Heaped less flat moved by at most 0.11 eV (10% of its mean size), but for one case whose new search missed the lowest heap, by 2.0 eV.", "doubts": ["Some of these results are doubtful; see the notes after them."], "energies_eV": {"heaped less flat, for the whole cluster (positive if flat is lower)": {"r²SCAN+rVV10": -0.81, "PBEsol": -0.75, "rev-vdW-DF2": -0.92, "HSE06+D3(BJ)": -0.73}, "binding per atom, against lone adatoms": {"r²SCAN+rVV10": 1.7, "HSE06+D3(BJ)": 1.61}, "binding of the last atom, against a lone adatom": {"r²SCAN+rVV10": 2.26}, "energy per atom over the bulk metal": {"r²SCAN+rVV10": 2.43, "PBEsol": 2.43, "rev-vdW-DF2": 2.38}, "binding per atom, against free atoms": {"r²SCAN+rVV10": 4.33, "PBEsol": 5.28, "rev-vdW-DF2": 4.96, "HSE06+D3(BJ)": 4.47}, "binding against two clusters, of 2 and 2 atoms": {"r²SCAN+rVV10": 3.18, "PBEsol": 3.08, "rev-vdW-DF2": 3.08, "HSE06+D3(BJ)": 2.94}}, "agreement_on_the_sign": {"heaped less flat, for the whole cluster (positive if flat is lower)": "all 4 methods agree", "binding per atom, against lone adatoms": "all 4 methods agree"}, "reacted_over_the_lowest_intact_in_r²SCAN+rVV10_eV": -4.5, "structures_in_r²SCAN+rVV10": {"surface_cell_ang": [[12.69, 0.0], [6.34, 10.99]], "flat": {"shape": "planar", "raised_atoms": 0, "distances_between_neighbours_ang": [2.56, 2.61, 2.61, 3.06, 3.06], "each_atom's_nearest_in_the_slab_ang": ["S 2.36, S 2.36, S 2.69", "S 2.36, S 2.41", "S 2.26, S 2.43, S 2.43", "S 2.36, S 2.41"], "heights_over_the_clean_slab's_highest_atom_but_H_ang": [1.62, 1.69, 1.51, 1.69], "largest_move_of_a_slab_atom_but_H_ang": 0.21, "bader_charge_e": 2.98, "atoms'_Hirshfeld_moments_muB": [-0.5, 0.3, 1.9, 0.3], "moment_of_the_cell_muB": 2.0, "highest_filled_and_lowest_empty_level_on_the_mesh_from_the_vacuum_eV": [-4.0, -3.74], "binding_within_the_cluster_lifted_off_and_frozen_eV": 8.86, "binding_of_that_frozen_cluster_to_the_slab_eV": 7.65, "distance_to_its_periodic_image_ang": 8.7, "atoms_from_its_middle_ang": ["Nb 2.08 1.20 0.00", "Nb 0.75 -1.05 0.06", "Nb -2.29 -1.32 -0.12", "Nb -0.53 1.17 0.06"], "nearest_slab_atoms_ang": ["S -0.82 -0.47 -1.61", "S 0.76 2.46 -1.51", "S 2.51 -0.57 -1.51", "S -2.39 -3.28 -1.55", "S -4.04 -0.43 -1.55", "S 3.95 2.28 -1.60", "S 0.78 -3.22 -1.62", "S -2.40 2.29 -1.62", "Mo -2.42 -1.40 -3.21", "Mo 2.33 1.35 -3.17", "Mo 0.82 -1.37 -3.19", "Mo -0.78 1.39 -3.19"]}, "heaped": {"shape": "three-dimensional", "raised_atoms": 1, "distances_between_neighbours_ang": [2.62, 2.66, 2.76, 2.79, 2.79], "each_atom's_nearest_in_the_slab_ang": ["S 2.33, S 2.34, S 2.60", "S 2.34, S 2.34, S 2.60", "S 2.33, S 2.33, S 2.58", "S 4.03"], "heights_over_the_clean_slab's_highest_atom_but_H_ang": [1.58, 1.59, 1.57, 3.67], "largest_move_of_a_slab_atom_but_H_ang": 0.36, "bader_charge_e": 2.52, "atoms'_Hirshfeld_moments_muB": [0.3, 0.3, -0.5, 1.3], "moment_of_the_cell_muB": 2.0, "highest_filled_and_lowest_empty_level_on_the_mesh_from_the_vacuum_eV": [-3.92, -3.57], "binding_within_the_cluster_lifted_off_and_frozen_eV": 10.95, "binding_of_that_frozen_cluster_to_the_slab_eV": 6.37, "distance_to_its_periodic_image_ang": 9.9, "atoms_from_its_middle_ang": ["Nb 1.38 0.80 -0.52", "Nb -1.38 0.80 -0.52", "Nb 0.00 -1.62 -0.53", "Nb -0.01 0.01 1.57"], "nearest_slab_atoms_ang": ["S 1.83 -1.06 -1.86", "S -1.82 -1.06 -1.87", "S 0.00 2.06 -1.92", "S 0.00 -3.67 -2.09", "S -3.18 1.83 -2.09", "S 3.18 1.83 -2.09", "Mo 0.00 -1.80 -3.63", "Mo 1.57 0.90 -3.64", "Mo -1.57 0.90 -3.64"]}, "reacted": {"shape": "planar", "distances_between_neighbours_ang": [2.53, 3.53], "each_atom's_nearest_in_the_slab_ang": ["S 2.42, S 2.47, S 2.52, Mo 2.68, Mo 2.72", "S 2.27, S 2.30, S 2.38", "S 2.47, S 2.47, S 2.52, Mo 2.57, Mo 2.82", "S 2.28, S 2.48, S 2.55"], "heights_over_the_clean_slab's_highest_atom_but_H_ang": [0.35, 1.44, 0.35, 0.24], "slab_bonds_parted": {"Mo–S": 9}, "largest_move_of_a_slab_atom_but_H_ang": 2.52, "bader_charge_e": 5.01, "atoms'_Hirshfeld_moments_muB": [0.0, 0.0, 0.0, 0.0], "moment_of_the_cell_muB": 0.0, "highest_filled_and_lowest_empty_level_on_the_mesh_from_the_vacuum_eV": [-5.22, -4.59], "distance_to_its_periodic_image_ang": 5.6, "atoms_from_its_middle_ang": ["Nb 0.64 3.22 -0.25", "Nb 1.90 1.31 0.84", "Nb -0.56 -0.98 -0.25", "Nb -1.98 -3.56 -0.35"], "nearest_slab_atoms_ang": ["S -0.01 0.44 1.70", "S -1.73 -2.27 1.50", "S 2.00 3.43 1.75", "S 2.93 -0.10 -0.77", "S -1.75 2.70 -0.61", "S -3.44 -5.51 -0.83", "S -0.22 5.53 -0.75", "S 1.19 -2.74 -0.70", "S -0.33 -5.47 -0.66", "Mo -1.84 -1.07 -2.46", "Mo -3.43 -3.74 -2.57", "Mo 1.31 4.63 -2.42", "Mo -0.23 -3.74 -2.39", "Mo -0.28 1.66 -2.28", "Mo 1.34 -0.97 -2.33", "S -3.23 -0.09 -0.75", "S -4.83 -2.78 -0.83", "Mo 2.83 1.84 -2.20", "S 4.47 2.73 -0.69"]}}, "states_in_HSE06+D3(BJ)": {"flat": {"moment_of_the_cell_muB": 4.0, "highest_filled_and_lowest_empty_level_on_the_mesh_from_the_vacuum_eV": [-4.06, -3.44]}, "heaped": {"moment_of_the_cell_muB": 2.0, "highest_filled_and_lowest_empty_level_on_the_mesh_from_the_vacuum_eV": [-3.97, -3.3]}, "clean slab": {"band_edges_from_the_vacuum_on_a_3x3_mesh_through_Gamma_eV": [-6.38, -4.23]}, "D3's_part_of_heaped_less_flat_which_can_jump_with_coordination_eV": 0.37}, "lone_adatom": {"binding_against_the_free_atom_eV": {"HSE06+D3(BJ)": 2.85}, "in_r²SCAN+rVV10": {"each_atom's_nearest_in_the_slab_ang": ["S 2.37, S 2.37, S 2.37"], "heights_over_the_clean_slab's_highest_atom_but_H_ang": [1.44], "largest_move_of_a_slab_atom_but_H_ang": 0.16, "bader_charge_e": 1.1, "atoms'_Hirshfeld_moments_muB": [2.6], "moment_of_the_cell_muB": 5.0, "highest_filled_and_lowest_empty_level_on_the_mesh_from_the_vacuum_eV": [-4.23, -3.46]}}, "free_atom's_unpaired_electrons": {"r²SCAN+rVV10": 5.0, "PBEsol": 5.0, "rev-vdW-DF2": 5.0, "HSE06+D3(BJ)": 5.0}, "bulk_metal_cohesive_energy_eV": {"r²SCAN+rVV10": 6.76, "PBEsol": 7.7, "rev-vdW-DF2": 7.34}, "clean_slab_in_r²SCAN+rVV10": {"band_edges_from_the_vacuum_on_a_3x3_mesh_through_Gamma_eV": [-6.16, -4.39]}, "other_runs": "Those of the lone adatom, the clean slab and the other references are in this pair's record of two atoms, and each smaller cluster's in its own.", "notes_on_the_results": {"doubts": ["With 3 and 4 Nb a reacted structure lies lower in r²SCAN+rVV10, so the intact ones that the energies use are only metastable.", "The program questioned the state or energy of the free atom in PBEsol (fractionally_occupied_shell) and the free atom in rev-vdW-DF2 (fractionally_occupied_shell)."]}, "run_times": ["relaxations with a learned potential, and not DFT, 5 runs (52 atoms): 1 to 14 s each on one shared H100.", "search for a cluster's structures on the learned potential PET-MAD-S v1.6.0 (52 atoms): 293 s on 8 vCPUs (AMD EPYC).", "search for a cluster's structures on the learned potential PET-OMat-S v1.0.0 (52 atoms): 242 s on 8 vCPUs (AMD EPYC).", "r²SCAN+rVV10 points of a first look at a cluster, in the DFT code, 15 runs (52 atoms): 92 to 657 s each on 8 vCPUs (AMD EPYC, AMD EPYC 9755, Intel Xeon).", "r²SCAN+rVV10 points of a first look at a cluster (first steps chosen on PET-MAD-S v1.6.0, corrected to them), in the DFT code, 2 runs (52 atoms): 246 to 446 s each on 8 vCPUs (AMD EPYC, AMD EPYC 9755).", "r²SCAN+rVV10 points of a first look at a cluster (first steps chosen on PET-OMat-S v1.0.0, corrected to them), in the DFT code, 3 runs (52 atoms): 331 to 489 s each on 8 vCPUs (AMD EPYC 9755, Intel Xeon).", "r²SCAN+rVV10 points that relax a cluster (first steps chosen on PET-OMat-S v1.0.0, corrected to them), in the DFT code, 2 runs (52 atoms): 151 to 152 s each on 8 vCPUs (AMD EPYC).", "r²SCAN+rVV10 points that relax a cluster, in the DFT code, 3 runs (52 atoms): 64 to 441 s each on 8 vCPUs (AMD EPYC, AMD EPYC 9755, Intel Xeon).", "r²SCAN+rVV10 points that relax a cluster (first steps chosen on PET-MAD-S v1.6.0, corrected to them), in the DFT code, 2 runs (52 atoms): 187 to 393 s each on 8 vCPUs (AMD EPYC, Intel Xeon).", "r²SCAN+rVV10 points that relax a cluster, with the search for lower states (first steps chosen on PET-OMat-S v1.0.0, corrected to them), in the DFT code (52 atoms): 583 s on 16 vCPUs (AMD EPYC 9755).", "r²SCAN+rVV10 points that relax a cluster, with the search for lower states, in the DFT code, 3 runs (52 atoms): 237 to 432 s each on 16 vCPUs (AMD EPYC, Intel Xeon, Intel Xeon 6975P-C).", "PBEsol points that relax a cluster, with the search for lower states (first steps chosen on PET-OMat-S v1.0.0, corrected to them), in the DFT code (52 atoms): 353 s on 16 vCPUs (Intel Xeon).", "rev-vdW-DF2 points that relax a cluster, with the search for lower states (first steps chosen on PET-OMat-S v1.0.0, corrected to them), in the DFT code (52 atoms): 227 s on 16 vCPUs (Intel Xeon 6975P-C).", "HSE06+D3(BJ) single point of a cluster on its slab, with the search for lower states, in the DFT code, 2 runs (52 atoms): 1,031 to 5,672 s each on 32 vCPUs (AMD EPYC 9755, Intel Xeon).", "r²SCAN+rVV10 single points of a cluster lifted off its slab, with the search for lower states, in the DFT code, 2 runs (4 atoms): 468 to 470 s each on 8 vCPUs (AMD EPYC 9755).", "PBEsol points that relax a cluster, with the search for lower states, in the DFT code (52 atoms): 176 s on 16 vCPUs (AMD EPYC).", "rev-vdW-DF2 points that relax a cluster, with the search for lower states, in the DFT code (52 atoms): 209 s on 16 vCPUs (AMD EPYC)."]}